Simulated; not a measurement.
{"formula": "Pt3Ga2Bi", "space_group": "Cmcm", "property": "Bader charges", "method": {"name": "r²SCAN, with Bader's analysis of the density", "program": "our DFT code", "known_error": "In our tests on over 100 crystals, our DFT code's and VASP's mean charges of an element differed by 0.01 e in the median, and by about 0.3 e at most, in perchlorates, where our DFT code's match a calculation with all the electrons."}, "notes": ["A Bader charge is not an oxidation state: in a salt it's usually smaller, and in an alloy it also counts how the atoms share the space.", "Our own script averages the atoms' charges, and gives any maximum of the density on a bond between two like atoms of a non-metal or metalloid to those atoms.", "Electrons between the atoms, as in an electride, count as an atom's unless the density has a maximum there.", "The values leave out spin–orbit coupling."], "structure": {"cell": {"a": 11.781, "b": 6.929, "c": 5.503}, "sites": [["Pt", "4a", 0, 0, 0], ["Pt", "8e", 0.3081, 0, 0], ["Ga", "8g", 0.1604, 0.1787, 0.25], ["Bi", "4c", 0, 0.6582, 0.25]], "relaxed_in": "r²SCAN", "starting_structure": "a guess, made by putting other elements into a known structure and scaling its cell"}, "values": {"mean_charges_e": {"Pt": -0.77, "Ga": 0.79, "Bi": 0.73}, "mean_basin_volumes_Å3": {"Pt": 21.6, "Ga": 13.1, "Bi": 21.5}}, "ground_state": {"method": "r²SCAN", "program": "our DFT code", "energy_above_hull_meV_per_atom": 55, "magnetic_order": "none"}, "run_times": {"this_property": ["Our DFT code, r²SCAN single point with Bader charges (12 atoms, 420 k-points): 19 s on 16 vCPUs (Intel Xeon)."]}}